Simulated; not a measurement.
{"formula": "Hf3VMn8", "space_group": "Cm", "property": "Bader charges", "method": {"name": "r²SCAN, with Bader's analysis of the density", "program": "our DFT code", "known_error": "In our tests on over 100 crystals, our DFT code's and VASP's mean charges of an element differed by 0.01 e in the median, and by about 0.3 e at most, in perchlorates, where our DFT code's match a calculation with all the electrons."}, "notes": ["Sites are numbered by element in the order of the structure's list, and are given only where an element's atoms differ by 0.05 e or more.", "A Bader charge is not an oxidation state: in a salt it's usually smaller, and in an alloy it also counts how the atoms share the space.", "Our own script averages the atoms' charges, and gives any maximum of the density on a bond between two like atoms of a non-metal or metalloid to those atoms.", "Electrons between the atoms, as in an electride, count as an atom's unless the density has a maximum there.", "The values leave out spin–orbit coupling.", "The remaining notes are on the crystal's structure and ground state.", "A non-collinear magnetic order, of which none was calculated, may be lower.", "r²SCAN can give a metal moments that are too large, or that the real one lacks, and can choose the wrong order.", "r²SCAN's large moments on Mn made several metals' volumes over 5% too large in our tests."], "structure": {"cell": {"a": 8.637, "b": 5.151, "c": 8.784, "beta": 108.9}, "sites": [["Hf", "2a", 0, 0, 0], ["Hf", "2a", 0.1472, 0, 0.3738], ["Hf", "2a", 0.5255, 0, 0.5098], ["V", "2a", 0.6236, 0, 0.8784], ["Mn", "2a", 0.0764, 0, 0.6921], ["Mn", "2a", 0.3088, 0, 0.9447], ["Mn", "2a", 0.5769, 0, 0.1883], ["Mn", "2a", 0.8322, 0, 0.4391], ["Mn", "4b", 0.3255, 0.2503, 0.1907], ["Mn", "4b", 0.3287, 0.249, 0.6926]], "relaxed_in": "r²SCAN", "starting_structure": "a guess, made by putting other elements into a structure that a learned potential had relaxed, and scaling its cell"}, "values": {"mean_charges_e": {"Hf": 1.21, "V": 0.59, "Mn": -0.53}, "charges_of_unlike_sites_e": {"Mn1": -0.57, "Mn2": -0.47, "Mn3": -0.48, "Mn4": -0.55, "Mn5": -0.59, "Mn6": -0.49}, "mean_basin_volumes_Å3": {"Hf": 15.5, "V": 14.1, "Mn": 15.5}}, "ground_state": {"method": "r²SCAN", "program": "our DFT code", "energy_above_hull_meV_per_atom": 84, "magnetic_order": "ferrimagnetic"}, "notes_on_the_results": {"notes": ["The remaining notes are on the crystal's structure and ground state.", "The crystal's relaxation began in space group R3m with 12 atoms in the primitive cell, and didn't keep that symmetry."]}, "run_times": {"this_property": ["Our DFT code, r²SCAN single point with Bader charges (12 atoms, 500 k-points, spin-polarised): 4.1 min on 16 vCPUs (Intel Xeon)."]}}